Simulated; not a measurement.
{"formula": "BaPt2Sb2", "space_group": "P4/nmm", "property": "Bader charges", "method": {"name": "r²SCAN, with Bader's analysis of the density", "program": "our DFT code", "known_error": "In our tests on over 100 crystals, our DFT code's and VASP's mean charges of an element differed by 0.01 e in the median, and by about 0.3 e at most, in perchlorates, where our DFT code's match a calculation with all the electrons."}, "notes": ["Sites are numbered by element in the order of the structure's list, and are given only where an element's atoms differ by 0.05 e or more.", "A Bader charge is not an oxidation state: in a salt it's usually smaller, and in an alloy it also counts how the atoms share the space.", "Our own script averages the atoms' charges, and gives any maximum of the density on a bond between two like atoms of a non-metal or metalloid to those atoms.", "Electrons between the atoms, as in an electride, count as an atom's unless the density has a maximum there.", "The values leave out spin–orbit coupling."], "structure": {"origin_choice": 2, "cell": {"a": 4.797, "c": 10.578}, "sites": [["Ba", "2c", 0.25, 0.25, 0.2446], ["Pt", "2a", 0.75, 0.25, 0], ["Pt", "2c", 0.25, 0.25, 0.6188], ["Sb", "2b", 0.75, 0.25, 0.5], ["Sb", "2c", 0.25, 0.25, 0.8772]], "relaxed_in": "r²SCAN", "starting_structure": "a guess, made by putting other elements into another crystal's structure, and relaxing or resizing it with learned potentials"}, "values": {"mean_charges_e": {"Ba": 1.31, "Pt": -0.97, "Sb": 0.32}, "charges_of_unlike_sites_e": {"Pt1": -0.86, "Pt2": -1.09}, "mean_basin_volumes_Å3": {"Ba": 25.2, "Pt": 25.2, "Sb": 23.1}}, "ground_state": {"method": "r²SCAN", "program": "our DFT code", "energy_above_hull_meV_per_atom": 8, "magnetic_order": "none"}, "notes_on_the_results": {"notes": ["The remaining notes are on the crystal's structure and ground state.", "The crystal lies 8 meV per atom above another structure of this formula, one from our own calculations in space group C2/m."]}, "run_times": {"this_property": ["Our DFT code, r²SCAN single point with Bader charges (10 atoms, 384 k-points): 32 s on 4 vCPUs (AMD EPYC)."]}}